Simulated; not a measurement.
{"title": "A molecule breaks one of a surface atom's bonds (the etchant: HF; the proton's relay: NH₃; the surface: amorphous Si₂N₂O with 1.7 NH₂, 3.4 OH and 3.4 NH per nm²; the site: 2; the bond: to *O (a back bond); the atom's end groups: F₂; the atom's bonds to the solid: 2; the earlier steps: 1 × HF)", "sort": "a molecule breaks one of a surface atom's bonds", "series": [{"series": "A molecule breaks one of a surface atom's bonds (the etchant: HF; the surface: amorphous Si₂N₂O with 1.7 NH₂, 3.4 OH and 3.4 NH per nm²; the site: 2; the bond: to *O (a back bond); the atom's end groups: F₂; the atom's bonds to the solid: 2; the earlier steps: 1 × HF)", "what_changes": "the proton's relay", "here": "NH₃"}, {"series": "A molecule breaks one of a surface atom's bonds (the etchant: HF; the proton's relay: NH₃; the atom's end groups: F₂; the atom's bonds to the solid: 2; the earlier steps: 1 × HF; the kind of bond: one to the solid)", "what_changes": "the surface and its site, and where an atom has unlike bonds the one that breaks", "here": "amorphous Si₂N₂O with 1.7 NH₂, 3.4 OH and 3.4 NH per nm²; site 2; (*O)₂SiF₂; bond to *O (a back bond)"}, {"series": "A molecule breaks one of a surface atom's bonds (the etchant: HF; the proton's relay: NH₃; the surface: amorphous Si₂N₂O with 1.7 NH₂, 3.4 OH and 3.4 NH per nm²; the site: 2; the atom's end groups at first: F; the kind of bond: one to the solid; the earlier steps' gas: HF)", "what_changes": "the number of earlier steps on that atom, and where an atom has unlike bonds the one that breaks", "here": "1, (*O)₂SiF₂, bond to *O (a back bond)"}], "method": "The structures were to be converged with r²SCAN+rVV10 on a slab, in VASP 6.6.1, after any search for them with a learned potential.", "no_result": "An earlier step's product didn't relax, or didn't hold together, in DFT. ", "run_times": ["r²SCAN+rVV10 relaxation in VASP, with the learned potential PET-MAD choosing the steps (113 atoms): 473 s on 16 vCPUs (AMD EPYC).", "r²SCAN+rVV10 single point in VASP, after a rough start in RPBE, 3 runs (113 to 115 atoms): 223 to 973 s each on 32 vCPUs (AMD EPYC, Intel Xeon).", "search for the lowest product with the learned potential PET-MAD and D3(BJ) (115 atoms): 600 s on 16 vCPUs (AMD EPYC).", "r²SCAN+rVV10 relaxation in VASP, with the learned potential PET-MAD choosing the steps, 2 runs (113 to 115 atoms): 249 to 368 s each on 32 vCPUs (AMD EPYC).", "r²SCAN+rVV10 relaxation of a molecule in VASP, with the learned potential PET-MAD choosing the steps (2 atoms): 112 s on 8 vCPUs (AMD EPYC).", "r²SCAN+rVV10 single point of a molecule in VASP, after a rough start in RPBE (2 atoms): 94 s on 8 vCPUs (AMD EPYC)."]}